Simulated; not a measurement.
{"property": "nucleation of a metal on a surface: a small cluster, flat against heaped", "metal": "Ta", "atoms": 5, "substrate": "monolayer MoSe₂", "series": ["Ta clusters on monolayer MoSe₂, by the number of atoms", "Clusters of 5 atoms on monolayer MoSe₂, by the metal", "Clusters of 5 Ta atoms, by the substrate"], "slab": "It's one free-standing layer. Its cell has 48 atoms.", "method": "Plane-wave PAW DFT, with a dipole correction, a 2×2 k-mesh and 0.03 eV of Gaussian smearing, from which the energies are extrapolated to none. r²SCAN+rVV10 (cutoff 450 eV) chose the structures. PBEsol (420 eV) and rev-vdW-DF2 (420 eV) relaxed those again wherever they give a value, with no wider search. Each of these has its own lattice constant. In the DFT code each final energy had a search for lower electronic states with collinear spins, which doesn't try every magnetic order. There is no spin–orbit, zero-point or thermal term, and no vibrations were calculated. The free atom is in each method's lowest state, which needn't be the real atom's.", "search": "The learned potentials PET-MAD-S v1.6.0 and PET-OMat-S v1.0.0 (with D3) and a third one relaxed 470 random, grown and altered starts, and any that split or came within 4.3 Å of its periodic image was dropped. r²SCAN+rVV10 at 450 eV on a 1×1 k-mesh shifted off Γ began to relax 23 of their low structures, and went on with 6, of which 4 had the full settings. A potential also chose some of the relaxations' steps, but every structure here ends on DFT's own forces (at most 0.06 eV/Å, or 0.08 in the other relaxed methods).", "definitions": "A cluster is heaped if an atom sits on top of others, or stands over 1.2 Å above one and clearly further from the slab, so an upright one counts. Any other is called flat, and can be tilted, puckered or even three-dimensional. Either may be a saddle. One under which a bond of the slab has parted counts apart, as reacted. Reactions, alloying and defects weren't searched for. But for their difference, the energies are of the lower of flat and heaped, and a positive binding is a gain.", "known_errors": "This method missed our own marks against measurements. In r²SCAN+rVV10, dimers' binding on metals had a median error of 47% (0.09 eV; always guessing the measured median gives 34%), too strong in 6 of 14, with the right sign in 10 of 11 changes over 0.1 eV. Lone atoms' binding, nearly all on metals, had a median error of 26% (0.53 eV; always guessing the measured median gives 15%), too strong in 21 of 26, with the right sign in 48 of 62 changes over 0.1 eV. Whether the flat cluster of six is the lower gave the observed wetting in 50 of 59 pairs, and wrongly said 'wets' in 9 and 'does not wet' in 0, while guessing that metals alone are wetted gets 50. No nitride, silica or passivated face was among these. A search of twice the effort from another seed, on 25 random pairs of this sort, ended over 0.1 eV lower for 8 of 129 structures and as much higher for 1 (by at most 1.2 eV, or 11% of that one's binding against free atoms). It found 6 forms that the first hadn't, and missed 3. With a denser mesh (and a metal one layer thicker) or a wider sheet, the binding per atom of 12 clusters of four against free atoms moved by at most 0.09 eV (2%). Heaped less flat moved by at most 0.11 eV (10% of its mean size), but for one case whose new search missed the lowest heap, by 2.0 eV.", "doubts": ["Some of these results are doubtful; see the notes after them."], "note": "Its flat form's atoms differ in height by 0.8 Å, so that form isn't a level layer.", "energies_eV": {"heaped less flat, for the whole cluster (positive if flat is lower)": {"r²SCAN+rVV10": -1.84, "PBEsol": -1.93, "rev-vdW-DF2": -1.93}, "binding per atom, against lone adatoms": {"r²SCAN+rVV10": 2.71}, "binding of the last atom, against a lone adatom": {"r²SCAN+rVV10": 3.54}, "energy per atom over the bulk metal": {"r²SCAN+rVV10": 3.09, "PBEsol": 2.96, "rev-vdW-DF2": 2.88}, "binding per atom, against free atoms": {"r²SCAN+rVV10": 5.21, "PBEsol": 5.97, "rev-vdW-DF2": 5.37}, "binding against two clusters, of 3 and 2 atoms": {"r²SCAN+rVV10": 5.33, "PBEsol": 5.54, "rev-vdW-DF2": 5.39}}, "agreement_on_the_sign": {"heaped less flat, for the whole cluster (positive if flat is lower)": "all 3 methods agree", "binding per atom, against lone adatoms": "all 3 methods agree"}, "reacted_over_the_lowest_intact_in_r²SCAN+rVV10_eV": -2.46, "structures_in_r²SCAN+rVV10": {"surface_cell_ang": [[13.22, 0.0], [6.61, 11.44]], "flat": {"shape": "three-dimensional", "raised_atoms": 0, "distances_between_neighbours_ang": [2.5, 2.52, 2.52, 2.62, 2.68, 2.7, 2.73], "each_atom's_nearest_in_the_slab_ang": ["Se 2.57", "Se 2.68", "Se 2.49, Se 2.57, Se 2.73", "Se 2.53, Se 2.55, Se 2.66", "Se 2.54"], "heights_over_the_clean_slab's_highest_atom_but_H_ang": [2.43, 2.43, 1.66, 1.63, 2.47], "largest_move_of_a_slab_atom_but_H_ang": 0.22, "bader_charge_e": 2.12, "atoms'_Hirshfeld_moments_muB": [0.3, -0.3, 0.9, 1.1, -0.2], "moment_of_the_cell_muB": 3.0, "highest_filled_and_lowest_empty_level_on_the_mesh_from_the_vacuum_eV": [-3.97, -3.72], "binding_within_the_cluster_lifted_off_and_frozen_eV": 18.2, "binding_of_that_frozen_cluster_to_the_slab_eV": 6.03, "distance_to_its_periodic_image_ang": 8.9, "atoms_from_its_middle_ang": ["Ta -0.52 -0.94 0.30", "Ta 1.72 0.53 0.31", "Ta 1.91 -1.87 -0.47", "Ta -2.62 0.61 -0.49", "Ta -0.49 1.67 0.35"], "nearest_slab_atoms_ang": ["Se 0.22 -1.15 -2.15", "Se -2.90 -1.33 -2.11", "Se -1.06 1.80 -2.12", "Se 3.80 -1.15 -2.04", "Se -4.54 1.65 -2.02", "Se 2.08 1.60 -2.12", "Se 2.08 -4.07 -2.06", "Mo -2.87 0.69 -3.73", "Mo 2.07 -2.12 -3.75"]}, "heaped": {"shape": "three-dimensional", "raised_atoms": 1, "distances_between_neighbours_ang": [2.54, 2.54, 2.57, 2.6, 2.61, 2.62, 2.78, 2.78, 3.1], "each_atom's_nearest_in_the_slab_ang": ["Se 2.53, Se 2.65, Se 2.68", "Se 2.52, Se 2.64, Se 2.68", "Se 2.51, Se 2.78, Se 2.78", "Se 3.03, Se 3.05", "Se 3.87"], "heights_over_the_clean_slab's_highest_atom_but_H_ang": [1.71, 1.7, 1.83, 2.61, 3.72], "largest_move_of_a_slab_atom_but_H_ang": 0.17, "bader_charge_e": 2.05, "atoms'_Hirshfeld_moments_muB": [0.2, 0.1, 0.6, 0.4, 0.1], "moment_of_the_cell_muB": 1.0, "highest_filled_and_lowest_empty_level_on_the_mesh_from_the_vacuum_eV": [-3.75, -3.53], "binding_within_the_cluster_lifted_off_and_frozen_eV": 21.31, "binding_of_that_frozen_cluster_to_the_slab_eV": 4.75, "distance_to_its_periodic_image_ang": 9.9, "atoms_from_its_middle_ang": ["Ta -0.96 -1.23 -0.60", "Ta 0.59 1.44 -0.61", "Ta 1.81 -1.05 -0.48", "Ta -1.74 1.02 0.29", "Ta 0.31 -0.18 1.41"], "nearest_slab_atoms_ang": ["Se 0.46 -0.28 -2.45", "Se 2.25 2.68 -2.25", "Se -1.20 -3.29 -2.26", "Se -1.20 2.60 -2.24", "Se -2.85 -0.27 -2.24", "Se 2.11 -3.16 -2.27", "Se 3.79 -0.26 -2.27", "Mo 0.57 1.76 -3.99"]}, "reacted": {"shape": "three-dimensional", "distances_between_neighbours_ang": [2.55, 2.57, 2.59, 2.62, 2.65, 2.67, 2.67, 3.07, 3.29], "each_atom's_nearest_in_the_slab_ang": ["Se 2.59, Se 2.60", "Se 2.57, Se 2.62", "Se 2.49", "Se 2.59, Se 2.59, Se 2.70", "Se 2.63, Mo 2.86, Se 2.95, Se 3.00"], "heights_over_the_clean_slab's_highest_atom_but_H_ang": [1.76, 1.75, 3.52, 1.77, 0.71], "slab_bonds_parted": {"Mo–Se": 3}, "largest_move_of_a_slab_atom_but_H_ang": 3.37, "bader_charge_e": 2.72, "atoms'_Hirshfeld_moments_muB": [-0.1, 0.6, 0.3, 0.0, 0.0], "moment_of_the_cell_muB": 1.0, "highest_filled_and_lowest_empty_level_on_the_mesh_from_the_vacuum_eV": [-4.16, -3.64], "distance_to_its_periodic_image_ang": 9.3, "atoms_from_its_middle_ang": ["Ta -1.96 -0.01 -0.14", "Ta -0.04 -1.69 -0.15", "Ta 0.02 0.18 1.61", "Ta 1.96 0.08 -0.14", "Ta 0.02 1.43 -1.19"], "nearest_slab_atoms_ang": ["Se 1.09 2.35 1.03", "Se -1.83 -1.84 -1.98", "Se 3.50 1.09 -1.96", "Se 1.90 -1.83 -1.89", "Se -3.40 1.08 -2.00", "Mo 0.01 2.87 -3.66", "Se -1.60 3.78 -1.94", "Se 1.68 3.80 -2.00", "Mo 1.70 0.15 -3.48", "Mo -1.64 0.13 -3.53"]}}, "lone_adatom": {"binding_against_the_free_atom_eV": {"r²SCAN+rVV10": 2.5}, "in_r²SCAN+rVV10": {"each_atom's_nearest_in_the_slab_ang": ["Se 2.49, Se 2.49, Se 2.49"], "heights_over_the_clean_slab's_highest_atom_but_H_ang": [1.56], "largest_move_of_a_slab_atom_but_H_ang": 0.14, "bader_charge_e": 0.85, "atoms'_Hirshfeld_moments_muB": [2.7], "moment_of_the_cell_muB": 5.0, "highest_filled_and_lowest_empty_level_on_the_mesh_from_the_vacuum_eV": [-4.44, -3.81]}}, "free_atom's_unpaired_electrons": {"r²SCAN+rVV10": 3.0, "PBEsol": 3.0, "rev-vdW-DF2": 3.0, "HSE06+D3(BJ)": 3.0}, "bulk_metal_cohesive_energy_eV": {"r²SCAN+rVV10": 8.31, "PBEsol": 8.93, "rev-vdW-DF2": 8.26}, "clean_slab_in_r²SCAN+rVV10": {"band_edges_from_the_vacuum_on_a_3x3_mesh_through_Gamma_eV": [-5.58, -4.01]}, "other_runs": "Those of the lone adatom, the clean slab and the other references are in this pair's record of two atoms, and each smaller cluster's in its own.", "notes_on_the_results": {"doubts": ["With 5 Ta a learned potential gave a lower structure that came too near its periodic image, such as an endless chain, so a larger cell may hold a lower and longer shape.", "With 1, 2, 3, 4 and 5 Ta a reacted structure lies lower in r²SCAN+rVV10, so the intact ones that the energies use are only metastable.", "The program questioned the state or energy of the heaped cluster of 4 in PBEsol (unconfirmed_state) and the heaped cluster of 4 in HSE06+D3(BJ) (unconfirmed_state)."]}, "run_times": ["relaxations with a learned potential, and not DFT, 5 runs (53 atoms): 1 to 19 s each on one shared H100.", "search for a cluster's structures on the learned potential PET-MAD-S v1.6.0 (53 atoms): 234 s on 8 vCPUs (AMD EPYC).", "search for a cluster's structures on the learned potential PET-OMat-S v1.0.0 (53 atoms): 281 s on 8 vCPUs (AMD EPYC).", "r²SCAN+rVV10 points of a first look at a cluster, in the DFT code, 16 runs (53 atoms): 227 to 1,275 s each on 8 vCPUs (AMD EPYC, AMD EPYC 9755, Intel Xeon).", "r²SCAN+rVV10 points of a first look at a cluster (first steps chosen on PET-OMat-S v1.0.0, corrected to them), in the DFT code, 4 runs (53 atoms): 329 to 759 s each on 8 vCPUs (AMD EPYC 9755, Intel Xeon).", "r²SCAN+rVV10 points of a first look at a cluster (first steps chosen on PET-MAD-S v1.6.0, corrected to them), in the DFT code, 3 runs (53 atoms): 222 to 313 s each on 8 vCPUs (AMD EPYC, AMD EPYC 9755).", "r²SCAN+rVV10 points that relax a cluster, in the DFT code, 5 runs (53 atoms): 421 to 1,688 s each on 8 vCPUs (Intel Xeon).", "r²SCAN+rVV10 points that relax a cluster (first steps chosen on PET-MAD-S v1.6.0, corrected to them), in the DFT code (53 atoms): 312 s on 8 vCPUs (AMD EPYC).", "r²SCAN+rVV10 points that relax a cluster, with the search for lower states, in the DFT code, 4 runs (53 atoms): 355 to 3,602 s each on 16 vCPUs (AMD EPYC, Intel Xeon).", "PBEsol points that relax a cluster, with the search for lower states, in the DFT code, 2 runs (53 atoms): 375 to 412 s each on 16 vCPUs (AMD EPYC).", "rev-vdW-DF2 points that relax a cluster, with the search for lower states, in the DFT code, 2 runs (53 atoms): 373 to 946 s each on 16 vCPUs (AMD EPYC).", "r²SCAN+rVV10 single points of a cluster lifted off its slab, with the search for lower states, in the DFT code, 2 runs (5 atoms): 130 to 337 s each on 8 vCPUs (AMD EPYC 9755)."]}